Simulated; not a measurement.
{"formula": "La2Ni2Sn", "space_group": "C2/c", "property": "plasma frequency and Fermi velocity", "method": {"name": "r²SCAN", "program": "The DFT code and BoltzTraP2 26.3.1", "known_error": "In our tests on 28 metals, its plasma frequencies missed the measured ones by 13% in the median and were mostly too high, most of all in the magnets Fe and FeSn, at 1.7 and 2.6 times the measured."}, "notes": ["BoltzTraP2 interpolated the bands from 1944 irreducible k-points. The sums over the Fermi surface are at 300 K, without spin–orbit coupling. The plasma frequency is Drude's, unscreened. All electrons are taken to have one mean free path λ, which isn't calculated. Correlations that make electrons heavier are left out."], "caution": "The crystal's structure or ground state is in some doubt; see the notes after the results.", "values": {"plasma_frequency_eV": 1.74, "rms_fermi_velocity_1e5_m_per_s": 2.11, "resistivity_times_mean_free_path_1e-16_ohm_m2": 37.1, "lowest_plasma_frequency_eV": 1.38, "highest_plasma_frequency_eV": 2.0, "resistivity_times_mean_free_path_along_best_axis_1e-16_ohm_m2": 29.6, "resistivity_times_mean_free_path_along_worst_axis_1e-16_ohm_m2": 55.0}, "structure": {"cell": {"a": 9.983, "b": 5.653, "c": 8.193, "beta": 105.83}, "sites": [["La", "8f", 0.148, 0.159, 0.1514], ["Ni", "8f", 0.1435, 0.3576, 0.4994], ["Sn", "4e", 0, 0.6561, 0.25]], "relaxed_in": "r²SCAN", "starting_structure": "a guess, made by putting other elements into a known structure and scaling its cell"}, "ground_state": {"method": "r²SCAN", "program": "dft", "energy_above_hull_meV_per_atom": 52, "magnetic_order": "none"}, "notes_on_the_results": {"notes": ["The plasma frequency is 2.00 eV at 11° from c, 1.78 at 11° from the normal to the bc plane and 1.38 along b, with a root mean square of 1.74. On their own k-mesh, these sums have 0.58 states per eV and atom at the Fermi level.", "The resistivity times λ is 29.6 × 10⁻¹⁶ Ω m² at 14° from c, 34.6 at 14° from the normal to the bc plane and 55.0 along b, with a harmonic mean of 37.1.", "The remaining notes are on the crystal's structure and ground state.", "Another structure of this formula, one built by analogy with a form of Pr₂Ni₂Sn, in space group Immm, lies 6 meV per atom below the crystal."]}, "run_times": {"this_property": ["r²SCAN single point with band energies, 8 runs (10 atoms, 200 k-points): from 18 s to 54 s (both of those: bands at 320 k-points) on 16 vCPUs, summing to 4.9 min.", "BoltzTraP2, band interpolation and Boltzmann transport, 4 runs (10 atoms, 7 bands): from 2 s (93 irreducible k-points) to 17 s (1,944 irreducible k-points) on 4 vCPUs (AMD EPYC), summing to 25 s.", "Together these used 80 vCPU-minutes."]}}